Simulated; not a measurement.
{"material": "P6₃/m Si₃N₄(10-10) on Cmcm SnSe(010)", "family": "junctions of semiconductors and insulators", "design": {"substrate": "SnSe Cmcm", "film": "Si3N4", "fit": 1}, "method": "One abrupt interface between two stoichiometric slabs in vacuum, at 0 K, with the film strained to the substrate. Each crystal was relaxed beforehand in r²SCAN+rVV10 in VASP. The learned potential PET-MAD ranked its faces and endings, and with D3 chose the arrangement, and but for a ferromagnet set the film's thinning and inner displacements and each slab's far face, which DFT holds as they are. r²SCAN+rVV10 in our DFT code (PAW, 480 eV, dipole correction) relaxed up to 6 Å on each side of the interface, and the same atoms of each slab alone, for up to three pairs of endings. The values are those of the pair with the highest work of separation less what its two cuts cost in the potential. Band edges are those of the unstrained bulk crystals in HSE06, plus any spin–orbit shift from r²SCAN in VASP, lined up by the atoms' potentials in each slab's middle, and followed to the interface along any field there.", "check_against_measurements": {"summary": "The valence offsets were compared with published measurements on 103 pairs, whatever face was measured, and the conduction offsets on 40, many of them derived from measured gaps. They were 0.91 and 0.93 eV off (root mean square). Half of the valence offsets were within 0.38 eV, but 19 missed by over 1 eV, and the worst by 3.9 eV. Sorted afterwards, those with a face that is said to be made neutral by a partly filled plane, or with a warning of a field, did no better than predicting no change, and those with a gap of over 6 eV were about 1.2 eV off. The work and the dipole are unchecked. About a fifth of the library was added after this comparison: most of its magnets, ordered alloys and semimetals, every crystal of over 24 atoms, and those with Pr, Nd or a noble gas.", "properties": {"valence offset": {"bar": "missed, with a mean error in a change of 0.92 eV, against a bar of 0.35 and 1.76 for predicting no change", "least_change_taken_as_resolved": "0.95 eV"}, "conduction offset": {"bar": "missed, with a mean error in a change of 0.70 eV, against a bar of 0.35 and 1.42 for predicting no change", "least_change_taken_as_resolved": "0.95 eV"}}}, "known_limit": "Our DFT code often warns that a k-mesh, which is shifted off Γ, lacks the crystal's symmetry. For 107 bulk crystals with that warning, the HSE06 gaps were within 0.1 eV of VASP's. Its effect on the slabs is untested.", "warnings": ["Nothing tests whether the two crystals would react, or whether this interface could be grown. Other faces, endings or oxygen contents can give very different values."], "caution": "Some of these results are doubtful; see the notes after them.", "substrate": {"formula": "SnSe", "space_group": "Cmcm", "lattice_lengths_A": [4.255, 11.738, 4.228], "face": "(010)", "cells_in_the_ending": 1, "outer_planes_before_relaxing": "SnSe, SnSe at 2.8 Å", "hse06_gap_eV": 0.49, "spin_orbit_coupling_included": true, "bare_ionisation_energy_eV": 4.44, "bare_electron_affinity_eV": 3.95}, "film": {"formula": "Si3N4", "space_group": "P6_3/m", "lattice_lengths_A": [7.597, 7.597, 2.903], "face": "(10-10)", "cells_in_the_ending": 1, "outer_planes_before_relaxing": "Si, N₃ at 0.6 Å, Si at 1.1 Å, Si at 1.5 Å", "hse06_gap_eV": 5.79, "spin_orbit_coupling_included": false, "bare_ionisation_energy_eV": 8.28, "bare_electron_affinity_eV": 2.49}, "fit": "4 cells of Si₃N₄(10-10) on 5 of SnSe(010), with [0001] along [101], in 90.0 Å² and 248 atoms; the film is strained by +3.4% and −1.3% in the plane and −0.3% along its normal", "values": {"valence_offset_eV": -1.41, "conduction_offset_eV": 3.89, "work_of_separation_J_per_m2": 1.25, "shortest_distance_across_A": 2.23, "interface_dipole_eV": 2.43, "alignment": "straddling (type I), with the lower conduction edge in SnSe and the higher valence edge in SnSe"}, "standard_errors": {}, "definitions": {"valence_offset_eV": "The film's valence edge less the substrate's.", "conduction_offset_eV": "The film's conduction edge less the substrate's.", "work_of_separation_J_per_m2": "The energy to part the interface into two relaxed slabs, with the film still strained.", "shortest_distance_across_A": "The shortest distance between an atom of the substrate and one of the film.", "interface_dipole_eV": "How far joining raises the film's levels against the substrate's, from where a common vacuum level puts them."}, "search": ["the learned potential PET-MAD, with D3's dispersion, relaxed 32 placings, and has a work of separation of 1.19 J/m² for this one", "SnSe ends, before relaxing and in one cell of its face, in SnSe, SnSe at 2.8 Å", "Si₃N₄ ends, before relaxing and in one cell of its face, in Si, N₃ at 0.6 Å, Si at 1.1 Å, Si at 1.5 Å"], "other_endings": [], "bonding": "shortest distance across 2.23 Å (N–Sn, the film's atom first); contacts within 1.17 times their covalent radii and 0.7 Å of both atoms' shortest: N–Sn 4.4 per nm² at 2.23–2.25 Å, Si–Se 2.2 per nm² at 2.34–2.36 Å, Si–Sn 2.2 per nm² at 2.63–2.71 Å", "structure": {"cell_A": [[4.228, 4.255, 0.0], [-12.685, 8.51, 0.0], [0.0, 0.0, 56.0]], "symbols": "Sn Se Se Sn Sn Se Se Sn Sn Se Se Sn Sn Se Se Sn Sn Se Se Sn Sn Se Se Sn Sn Se Se Sn Sn Se Se Sn Sn Se Se Sn Sn Se Se Sn Sn Se Se Sn Sn Se Se Sn Sn Se Se Sn Sn Se Se Sn Sn Se Se Sn Sn Se Se Sn Sn Se Se Sn Sn Se Se Sn Sn Se Se Sn Sn Se Se Sn Si N N N Si Si N N Si Si N N N Si Si N N N Si Si N N Si Si N N N Si Si N N N Si Si N N Si Si N N N Si Si N N N Si Si N N Si Si N N N Si Si N N N Si Si N N Si Si N N N Si Si N N N Si Si N N Si Si N N N Si Si N N N Si Si N N Si Si N N N Si Si N N N Si Si N N Si Si N N N Si Si N N N Si Si N N Si Si N N N Si Si N N N Si Si N N Si Si N N N Si Si N N N Si Si N N Si Si N N N Si Si N N N Si Si N N Si Si N N N Si", "substrate_atoms": 80, "positions_from_the_learned_potential_A": [[-7.54, 8.34, 7.46], [-5.26, 10.57, 7.7], [-7.38, 8.43, 10.16], [-5.44, 10.45, 10.41], [-7.4, 10.64, 13.39], [-5.29, 8.51, 13.64], [-7.4, 10.64, 16.1], [-5.29, 8.51, 16.35], [-7.4, 8.51, 19.26], [-5.29, 10.64, 19.51], [-7.4, 8.51, 21.97], [-5.29, 10.64, 22.22], [-7.23, 9.82, 24.8], [-9.54, 8.2, 25.6], [-7.45, 10.29, 28.39], [-5.28, 8.13, 29.3], [-3.31, 4.09, 7.46], [-1.04, 6.31, 7.7], [-3.16, 4.18, 10.16], [-1.21, 6.19, 10.41], [-3.17, 6.38, 13.39], [-1.06, 4.26, 13.64], [-3.17, 6.38, 16.1], [-1.06, 4.26, 16.35], [-3.17, 4.26, 19.26], [-1.06, 6.38, 19.51], [-3.17, 4.26, 21.97], [-1.06, 6.38, 22.22], [-3.01, 5.55, 24.83], [-5.33, 3.94, 25.64], [-2.98, 5.76, 28.28], [-0.49, 3.27, 29.29], [-3.31, 8.34, 7.46], [-5.26, 6.31, 7.7], [-3.16, 8.43, 10.16], [-5.44, 6.19, 10.41], [-7.4, 6.38, 13.39], [-5.29, 4.26, 13.64], [-7.4, 6.38, 16.1], [-5.29, 4.26, 16.35], [-3.17, 8.51, 19.26], [-5.29, 6.38, 19.51], [-3.17, 8.51, 21.97], [-5.29, 6.38, 22.22], [-7.55, 5.83, 25.36], [-5.34, 8.19, 25.48], [-7.5, 6.11, 28.0], [-4.58, 3.66, 28.08], [-11.76, 8.34, 7.46], [-9.49, 10.57, 7.7], [-11.61, 8.43, 10.16], [-9.67, 10.45, 10.41], [1.06, 2.13, 13.39], [-9.51, 8.51, 13.64], [1.06, 2.13, 16.1], [-9.51, 8.51, 16.35], [-11.63, 8.51, 19.26], [-9.51, 10.64, 19.51], [-11.63, 8.51, 21.97], [-9.51, 10.64, 22.22], [0.94, 1.64, 25.16], [3.21, 3.9, 25.28], [1.23, 1.69, 27.84], [-9.21, 8.07, 28.19], [0.92, 4.09, 7.46], [-1.04, 2.06, 7.7], [1.07, 4.18, 10.16], [-1.21, 1.94, 10.41], [-3.17, 2.13, 13.39], [3.17, 4.26, 13.64], [-3.17, 2.13, 16.1], [3.17, 4.26, 16.35], [1.06, 4.26, 19.26], [-1.06, 2.13, 19.51], [1.06, 4.26, 21.97], [-1.06, 2.13, 22.22], [1.04, 5.69, 25.11], [-1.05, 3.88, 25.38], [1.19, 5.87, 27.77], [3.16, 3.85, 27.99], [-11.7, 8.16, 48.01], [1.71, 5.32, 48.48], [-8.95, 11.77, 48.54], [-3.13, 3.8, 47.79], [0.73, 6.31, 47.62], [2.66, 4.34, 47.63], [-0.1, 0.74, 46.66], [1.03, 6.0, 45.92], [-2.09, 2.76, 45.06], [0.01, 0.63, 44.87], [-8.91, 11.75, 44.46], [-3.05, 3.74, 44.04], [-1.08, 1.74, 44.11], [-4.66, 3.22, 43.62], [-1.26, 1.92, 42.39], [-7.98, 10.81, 41.9], [1.36, 5.65, 41.9], [-0.15, 0.8, 41.67], [-9.1, 11.94, 41.23], [0.38, 6.64, 40.86], [-2.76, 3.42, 39.94], [-8.98, 11.82, 39.51], [-12.12, 8.6, 38.58], [-2.64, 3.31, 38.22], [1.1, 5.93, 37.77], [-0.41, 1.08, 37.55], [-3.76, 4.43, 37.54], [2.21, 4.82, 37.06], [-11.31, 7.77, 35.83], [2.07, 4.96, 35.33], [-8.68, 11.5, 35.33], [-2.8, 3.46, 35.11], [0.94, 6.09, 34.65], [3.03, 3.97, 34.28], [-0.11, 0.74, 33.34], [1.03, 6.0, 32.91], [-2.08, 2.75, 31.99], [-0.08, 0.73, 31.58], [-9.01, 11.84, 31.1], [-3.12, 3.8, 31.01], [-1.13, 1.86, 30.92], [-4.74, 3.29, 30.67], [-2.18, 7.1, 48.01], [-5.69, 8.51, 48.48], [-3.66, 6.46, 48.54], [-6.3, 11.24, 47.79], [-6.67, 9.5, 47.62], [-4.74, 7.53, 47.63], [-3.27, 8.19, 46.66], [-6.36, 9.2, 45.92], [-5.26, 10.21, 45.06], [-3.16, 8.08, 44.87], [-3.63, 6.43, 44.46], [-6.23, 11.18, 44.04], [-4.25, 9.19, 44.11], [-7.83, 10.67, 43.62], [-4.44, 9.36, 42.39], [-2.69, 5.49, 41.9], [-6.04, 8.84, 41.9], [-3.32, 8.25, 41.67], [-3.81, 6.62, 41.23], [-7.02, 9.83, 40.86], [-5.93, 10.86, 39.94], [-3.69, 6.5, 39.51], [-2.61, 7.54, 38.58], [-5.81, 10.75, 38.22], [-6.3, 9.13, 37.77], [-3.59, 8.53, 37.55], [-11.16, 7.62, 37.54], [-5.19, 8.01, 37.06], [-1.79, 6.7, 35.83], [-5.34, 8.15, 35.36], [-3.4, 6.18, 35.35], [-5.96, 10.91, 35.14], [-6.46, 9.28, 34.71], [-4.38, 7.17, 34.33], [-3.28, 8.21, 33.44], [-6.34, 9.17, 33.01], [-5.22, 10.16, 32.08], [-3.25, 8.18, 31.71], [-3.73, 6.53, 31.25], [-6.29, 11.24, 31.21], [-4.36, 9.22, 31.01], [-7.84, 10.67, 30.69], [-9.58, 10.29, 48.01], [-0.4, 3.19, 48.48], [-11.06, 9.65, 48.54], [-1.01, 5.92, 47.79], [-1.38, 4.18, 47.62], [0.55, 2.21, 47.63], [2.01, 2.87, 46.66], [-1.08, 3.88, 45.92], [0.03, 4.89, 45.06], [2.13, 2.76, 44.87], [-11.03, 9.62, 44.46], [-0.94, 5.86, 44.04], [1.03, 3.87, 44.11], [-2.55, 5.35, 43.62], [0.85, 4.04, 42.39], [-10.09, 8.68, 41.9], [-0.75, 3.52, 41.9], [1.96, 2.93, 41.67], [-11.21, 9.81, 41.23], [-1.73, 4.51, 40.86], [-0.65, 5.55, 39.94], [-11.09, 9.69, 39.51], [-10.01, 10.73, 38.58], [-0.53, 5.43, 38.22], [-1.02, 3.81, 37.77], [1.7, 3.21, 37.55], [-1.64, 6.56, 37.54], [0.1, 2.69, 37.06], [-9.19, 9.89, 35.83], [-0.05, 2.83, 35.33], [-10.8, 9.38, 35.33], [-0.68, 5.59, 35.1], [-1.18, 3.97, 34.65], [0.91, 1.85, 34.27], [2.01, 2.87, 33.34], [-1.1, 3.89, 32.93], [0.03, 4.88, 31.99], [2.03, 2.85, 31.58], [-11.11, 9.7, 31.11], [-1.01, 5.92, 30.99], [0.91, 3.91, 30.92], [-2.63, 5.43, 30.55], [-4.3, 4.97, 48.01], [-7.8, 6.38, 48.48], [-5.78, 4.33, 48.54], [-8.41, 9.11, 47.79], [-8.78, 7.37, 47.62], [-6.85, 5.4, 47.63], [-5.39, 6.06, 46.66], [-8.48, 7.07, 45.92], [-7.37, 8.08, 45.06], [-5.27, 5.95, 44.87], [-5.74, 4.3, 44.46], [-8.34, 9.05, 44.04], [-6.36, 7.06, 44.11], [-9.95, 8.54, 43.62], [-6.55, 7.23, 42.39], [-4.81, 3.36, 41.9], [-8.15, 6.72, 41.9], [-5.44, 6.12, 41.67], [-5.93, 4.49, 41.23], [-9.13, 7.7, 40.86], [-8.04, 8.74, 39.94], [-5.81, 4.37, 39.51], [-4.72, 5.41, 38.58], [-7.93, 8.63, 38.22], [-8.42, 7.0, 37.77], [-5.7, 6.4, 37.55], [-9.04, 9.75, 37.54], [-7.3, 5.88, 37.06], [-3.91, 4.57, 35.83], [-7.45, 6.03, 35.36], [-5.51, 4.06, 35.36], [-8.08, 8.78, 35.14], [-8.57, 7.15, 34.7], [-6.49, 5.04, 34.34], [-5.41, 6.08, 33.43], [-8.42, 7.01, 32.99], [-7.32, 8.04, 32.09], [-5.37, 6.05, 31.7], [-5.84, 4.4, 31.28], [-8.4, 9.12, 31.23], [-6.4, 7.17, 30.99], [-9.95, 8.53, 30.74]], "relaxed_positions_A": [[-7.54, 8.34, 7.46], [-5.26, 10.57, 7.7], [-7.38, 8.43, 10.16], [-5.44, 10.45, 10.41], [-7.4, 10.64, 13.39], [-5.29, 8.51, 13.64], [-7.4, 10.64, 16.1], [-5.29, 8.51, 16.35], [-7.4, 8.51, 19.26], [-5.29, 10.64, 19.51], [-7.4, 8.51, 21.97], [-5.29, 10.64, 22.22], [-7.2, 9.82, 24.82], [-9.52, 8.21, 25.61], [-7.45, 10.3, 28.41], [-5.3, 8.16, 29.3], [-3.31, 4.09, 7.46], [-1.04, 6.31, 7.7], [-3.16, 4.18, 10.16], [-1.21, 6.19, 10.41], [-3.17, 6.38, 13.39], [-1.06, 4.26, 13.64], [-3.17, 6.38, 16.1], [-1.06, 4.26, 16.35], [-3.17, 4.26, 19.26], [-1.06, 6.38, 19.51], [-3.17, 4.26, 21.97], [-1.06, 6.38, 22.22], [-2.98, 5.58, 24.94], [-5.31, 3.97, 25.6], [-3.04, 5.83, 28.26], [-0.49, 3.29, 29.3], [-3.31, 8.34, 7.46], [-5.26, 6.31, 7.7], [-3.16, 8.43, 10.16], [-5.44, 6.19, 10.41], [-7.4, 6.38, 13.39], [-5.29, 4.26, 13.64], [-7.4, 6.38, 16.1], [-5.29, 4.26, 16.35], [-3.17, 8.51, 19.26], [-5.29, 6.38, 19.51], [-3.17, 8.51, 21.97], [-5.29, 6.38, 22.22], [-7.5, 5.9, 25.34], [-5.32, 8.19, 25.41], [-7.48, 6.09, 27.97], [-4.61, 3.67, 28.05], [-11.76, 8.34, 7.46], [-9.49, 10.57, 7.7], [-11.61, 8.43, 10.16], [-9.67, 10.45, 10.41], [1.06, 2.13, 13.39], [-9.51, 8.51, 13.64], [1.06, 2.13, 16.1], [-9.51, 8.51, 16.35], [-11.63, 8.51, 19.26], [-9.51, 10.64, 19.51], [-11.63, 8.51, 21.97], [-9.51, 10.64, 22.22], [0.97, 1.65, 25.18], [3.24, 3.93, 25.28], [1.25, 1.73, 27.86], [-9.18, 8.03, 28.21], [0.92, 4.09, 7.46], [-1.04, 2.06, 7.7], [1.07, 4.18, 10.16], [-1.21, 1.94, 10.41], [-3.17, 2.13, 13.39], [3.17, 4.26, 13.64], [-3.17, 2.13, 16.1], [3.17, 4.26, 16.35], [1.06, 4.26, 19.26], [-1.06, 2.13, 19.51], [1.06, 4.26, 21.97], [-1.06, 2.13, 22.22], [1.1, 5.75, 25.1], [-1.02, 3.89, 25.28], [1.17, 5.89, 27.76], [3.15, 3.87, 28.0], [-11.7, 8.17, 48.02], [1.72, 5.33, 48.49], [-8.95, 11.78, 48.56], [-3.12, 3.81, 47.81], [0.73, 6.32, 47.64], [2.67, 4.35, 47.64], [-0.1, 0.75, 46.68], [1.04, 6.01, 45.94], [-2.08, 2.77, 45.08], [0.01, 0.64, 44.88], [-8.91, 11.76, 44.48], [-3.05, 3.75, 44.05], [-1.08, 1.75, 44.13], [-4.66, 3.23, 43.63], [-1.26, 1.93, 42.4], [-7.98, 10.82, 41.92], [1.36, 5.66, 41.91], [-0.15, 0.81, 41.69], [-9.1, 11.95, 41.25], [0.39, 6.65, 40.88], [-2.76, 3.43, 39.96], [-8.98, 11.83, 39.52], [-12.12, 8.61, 38.6], [-2.64, 3.32, 38.23], [1.1, 5.94, 37.79], [-0.41, 1.09, 37.57], [-3.76, 4.44, 37.56], [2.21, 4.83, 37.08], [-11.3, 7.78, 35.84], [2.07, 4.97, 35.34], [-8.68, 11.51, 35.34], [-2.8, 3.47, 35.12], [0.94, 6.1, 34.66], [3.03, 3.98, 34.29], [-0.11, 0.76, 33.35], [1.03, 6.01, 32.92], [-2.08, 2.77, 31.99], [-0.08, 0.74, 31.59], [-9.01, 11.85, 31.11], [-3.11, 3.81, 30.98], [-1.13, 1.87, 30.93], [-4.74, 3.3, 30.65], [-2.18, 7.11, 48.02], [-5.68, 8.52, 48.49], [-3.66, 6.47, 48.56], [-6.29, 11.25, 47.81], [-6.67, 9.51, 47.64], [-4.73, 7.54, 47.64], [-3.27, 8.2, 46.68], [-6.36, 9.21, 45.94], [-5.26, 10.22, 45.08], [-3.16, 8.09, 44.88], [-3.63, 6.44, 44.48], [-6.22, 11.19, 44.05], [-4.25, 9.2, 44.13], [-7.83, 10.68, 43.63], [-4.43, 9.37, 42.4], [-2.69, 5.5, 41.92], [-6.04, 8.85, 41.91], [-3.32, 8.26, 41.69], [-3.81, 6.63, 41.25], [-7.01, 9.84, 40.88], [-5.93, 10.88, 39.96], [-3.69, 6.51, 39.52], [-2.61, 7.55, 38.6], [-5.81, 10.76, 38.23], [-6.3, 9.14, 37.79], [-3.58, 8.54, 37.57], [-11.16, 7.63, 37.56], [-5.19, 8.02, 37.08], [-1.79, 6.71, 35.84], [-5.34, 8.16, 35.38], [-3.4, 6.19, 35.37], [-5.96, 10.92, 35.15], [-6.46, 9.29, 34.72], [-4.37, 7.18, 34.34], [-3.29, 8.22, 33.44], [-6.33, 9.17, 33.02], [-5.21, 10.16, 32.09], [-3.25, 8.18, 31.71], [-3.72, 6.54, 31.26], [-6.29, 11.25, 31.23], [-4.35, 9.23, 31.01], [-7.84, 10.68, 30.71], [-9.58, 10.3, 48.02], [-0.4, 3.2, 48.49], [-11.06, 9.66, 48.56], [-1.01, 5.93, 47.81], [-1.38, 4.19, 47.64], [0.55, 2.22, 47.64], [2.01, 2.88, 46.68], [-1.08, 3.89, 45.94], [0.03, 4.9, 45.08], [2.13, 2.77, 44.88], [-11.03, 9.63, 44.48], [-0.94, 5.87, 44.05], [1.04, 3.88, 44.13], [-2.55, 5.36, 43.63], [0.85, 4.05, 42.4], [-10.09, 8.69, 41.92], [-0.75, 3.53, 41.91], [1.96, 2.94, 41.69], [-11.21, 9.82, 41.25], [-1.73, 4.52, 40.88], [-0.64, 5.56, 39.96], [-11.09, 9.7, 39.52], [-10.01, 10.74, 38.6], [-0.52, 5.44, 38.23], [-1.01, 3.82, 37.79], [1.7, 3.22, 37.57], [-1.64, 6.57, 37.56], [0.1, 2.7, 37.08], [-9.19, 9.9, 35.84], [-0.05, 2.84, 35.34], [-10.8, 9.39, 35.34], [-0.68, 5.6, 35.12], [-1.18, 3.98, 34.66], [0.91, 1.86, 34.29], [2.01, 2.89, 33.35], [-1.1, 3.91, 32.93], [0.03, 4.9, 31.99], [2.03, 2.86, 31.59], [-11.11, 9.71, 31.12], [-1.01, 5.93, 30.97], [0.91, 3.92, 30.93], [-2.63, 5.44, 30.54], [-4.3, 4.98, 48.02], [-7.8, 6.39, 48.49], [-5.78, 4.34, 48.56], [-8.41, 9.12, 47.81], [-8.78, 7.38, 47.64], [-6.85, 5.41, 47.64], [-5.39, 6.07, 46.68], [-8.48, 7.08, 45.94], [-7.37, 8.09, 45.08], [-5.27, 5.96, 44.88], [-5.74, 4.31, 44.48], [-8.34, 9.06, 44.05], [-6.36, 7.07, 44.13], [-9.95, 8.55, 43.63], [-6.55, 7.24, 42.4], [-4.81, 3.37, 41.92], [-8.15, 6.73, 41.91], [-5.44, 6.13, 41.69], [-5.92, 4.5, 41.25], [-9.13, 7.71, 40.88], [-8.04, 8.75, 39.96], [-5.8, 4.38, 39.52], [-4.72, 5.42, 38.6], [-7.92, 8.64, 38.23], [-8.41, 7.01, 37.79], [-5.7, 6.41, 37.57], [-9.04, 9.76, 37.56], [-7.3, 5.89, 37.08], [-3.91, 4.58, 35.84], [-7.45, 6.03, 35.38], [-5.51, 4.07, 35.37], [-8.08, 8.78, 35.15], [-8.56, 7.16, 34.71], [-6.48, 5.05, 34.35], [-5.4, 6.09, 33.44], [-8.41, 7.01, 33.0], [-7.32, 8.05, 32.1], [-5.36, 6.06, 31.7], [-5.84, 4.41, 31.28], [-8.4, 9.13, 31.24], [-6.4, 7.18, 31.0], [-9.94, 8.54, 30.76]], "largest_force_eV_per_A": 0.075}, "notes_on_the_results": {"warnings": ["The interface has rearranged, moving an atom of Sn in SnSe by 1.6 Å. The work includes that, and another search could end elsewhere."]}, "run_times": ["structure search with the learned potential PET-MAD and D3 (248 atoms): 942 s on 16 vCPUs (AMD EPYC).", "r²SCAN+rVV10 potentials and edges of a bulk crystal in our DFT code, 2 runs (4 to 14 atoms): 6 to 7 s each on 16 vCPUs (AMD EPYC).", "HSE06 band edges of a bulk crystal in our DFT code, 2 runs (4 to 14 atoms): 9 to 12 s each on 16 vCPUs (AMD EPYC).", "r²SCAN+rVV10 relaxation of a slab in our DFT code, 3 runs (80 to 248 atoms): 172 to 1,189 s each on 16 vCPUs (AMD EPYC, Intel Xeon).", "r²SCAN+rVV10 single point of a slab in our DFT code, 3 runs (80 to 248 atoms): 62 to 518 s each on 16 vCPUs (AMD EPYC, Intel Xeon)."]}